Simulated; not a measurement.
{"property": "binding of a point defect to a dislocation", "host": "Rh", "host_structure": "fcc", "dislocation": "1/2⟨110⟩ 60° dislocation", "burgers_vector": "1/2⟨110⟩, 2.67 Å long", "line": "⟨110⟩", "glide_plane": "{111}", "defect": "Co in place of Rh", "series": ["Substitutes for Rh, and its vacancy, at the 1/2⟨110⟩ 60° dislocation in Rh, by defect", "Co in place of Rh at the dislocations of Rh, by dislocation", "Substitutional Co at the 1/2⟨110⟩ 60° dislocation in fcc elements, by host"], "definition": "The defect's energy in the perfect crystal less that at its best place found at the core, each over the same cell without it, so that a positive value means attraction. The defect is defined by the atoms added and removed, and may take any shape.", "cell": "A periodic cell of 630 atoms, 8.0 Å long along the line, has two straight dislocations of opposite sign. Each lies 24 Å from the nearest other, and the cell was strained to cancel its mean normal stresses across the line, which leaves shear stresses of up to 1.8 GPa. Like dislocations repeat every 41 Å on a glide plane, which makes a split or spread core narrower than a lone one. One dislocation takes the defect.", "method": "Plane-wave PAW DFT in our DFT code, at 0 K, with no vibrations or spin–orbit coupling. Every run has a cutoff of 330 eV (the middle of its fade, and below the program's default for many elements), with our DFT code's larger frozen core for Rh, and Gaussian smearing of 0.25 eV. PBEsol relaxed the structures, at its own lattice. The values in r²SCAN and RPBE are single points on those, scaled to each one's own volume. Each supercell's energy follows our DFT code's search for lower electronic states, magnetic ones included. The reference is a perfect supercell of 243 atoms with the same length along the line. Forces are under 0.02 eV/Å, with the atoms over 11 Å across the line from the defect held, on a 1×1×2 k-mesh that is shifted by a quarter step. Half-shifted meshes of 2×2×7 and 3×3×8 in the two cells, run from the same moments with no new search, change PBEsol's binding by +0.01 eV, which is added to each method's value. They also decide between places within 0.08 eV.", "search": "At the core the learned potential PET-OMat made 42 relaxations, from unlike sites and from random leaps. DFT relaxed 6 structures: the lowest of those and some sites picked for their strain or bonding. The perfect crystal was searched likewise, with 1 in DFT.", "known_errors": "This kind of calculation narrowly missed its check against measurements. r²SCAN gave 9 of 13 bindings within a factor of 1.5 (median error 18%), while H in Al, N in Fe, O in Ta and Ag in Al were 36 to 70% too weak. Differences between like cases had 13 of 16 signs right, but a median error of 53%, where 50% was allowed. That covers only the hosts Al, Fe, Ni, Cu, Ag, Ta and W. In a test with embedded-atom potentials, this cell bound a vacancy 15% more strongly in Al and 26% more strongly in Cu than a cell over twice as wide. In 5 DFT repeats, a line at least half as long again changed the binding by 0.015 eV (3%) on average. In 11 random cases, a search twice as wide and from another seed changed none by over 0.03 eV (3%). On nine bindings in Al, Cu, Mo and W, eight of them in smaller cells, r²SCAN in VASP differed by 0.012 eV (2%) on average, and by at most 0.035 eV (9%). On 27 in Al, Nb and Ta it differed by 0.029 eV (4%) on average, and most for Fe, whose moments differed too: by 0.12 eV (14%) in Ta, and by 0.23 eV in Nb, where our DFT code found no binding. In 58 tests of r²SCAN, PBEsol and RPBE on small cells, these settings gave forces within 0.5% of those at 600 eV with the default cores.", "doubts": ["Some of these results are doubtful; see the notes after them."], "binding_energy_eV": {"PBEsol": 0.34, "r²SCAN": 0.3, "RPBE": 0.26}, "agreement": "All find attraction. They span 0.08 eV, or 27% of their mean size.", "by_place": {"about": "PBEsol's binding at each unlike place that it relaxed, on the relaxations' mesh, plus the finer meshes' change of the best place's binding. So the other rows can be 0.1 eV off.", "columns": ["x from the core's middle (Å)", "y", "the clean site's volume (% over the crystal's)", "nearest atoms", "binding (eV)"], "rows": [[-2.9, -1.0, -2.5, "11 Rh at 2.50–2.68 Å", 0.34], [-0.7, -1.0, -1.9, "12 Rh at 2.50–3.01 Å", 0.29], [6.0, -0.9, -0.8, "11 Rh at 2.48–2.70 Å", 0.24], [-4.4, -3.1, -3.2, "12 Rh at 2.56–2.69 Å", 0.2], [3.1, -11.9, -0.2, "12 Rh at 2.63–2.66 Å", 0.02, "between the dislocations"], [-2.6, 1.3, 7.3, "12 Rh at 2.54–2.94 Å", -0.05]]}, "structures_in_PBEsol": {"about": "Of the main states. Atoms are given in Å from the guest, with z along the line, and at the core y normal to {111}. The crystal's nearest neighbours are 2.67 Å apart. A Löwdin charge depends on its basis, and suits only a comparison of the two places.", "clean_core": {"atoms_unlike_the_crystal's_by_common_neighbour_analysis_in_2.67_ang_of_line": {"hcp": 7, "other": 3}}, "at_the_core": {"ang_from_the_core's_middle": 3.1, "side": "the extra half-plane's (compressed)", "clean_site's_Voronoi_volume_percent_over_the_crystal's": -2.5, "nearest_atoms": "11 Rh at 2.50–2.68 Å", "ang_off_its_site": 0.04, "host_atoms_that_moved_over_0.3_bonds": 0, "Lowdin_charge_e": 0.43, "moment_added_to_the_cell_muB": 1.8, "guest's_Hirshfeld_moment_muB": 1.36, "atoms": ["Co 0.00 0.00 0.00", "Rh -2.13 0.11 -1.30", "Rh 2.15 0.09 1.29", "Rh -2.14 0.10 1.33", "Rh 2.14 0.09 -1.33", "Rh 0.18 2.23 -1.22", "Rh 0.72 -2.13 1.23", "Rh -1.49 -2.11 -0.06", "Rh 0.20 2.25 1.41", "Rh 0.73 -2.14 -1.42", "Rh 0.00 0.02 2.68", "Rh 0.00 0.02 -2.68", "Rh -2.34 2.36 0.08", "Rh 2.70 2.31 0.11", "Rh 2.96 -2.13 -0.14", "Rh -1.50 -2.12 2.61", "Rh -1.50 -2.12 -2.74"]}, "in_the_perfect_crystal": {"nearest_atoms": "12 Rh at 2.65 Å", "ang_off_its_site": 0.0, "host_atoms_that_moved_over_0.3_bonds": 0, "Lowdin_charge_e": 0.45, "moment_added_to_the_cell_muB": 2.0, "guest's_Hirshfeld_moment_muB": 1.54, "atoms": ["Co 0.00 0.00 0.00", "Rh 0.76 -2.16 1.32", "Rh -0.76 2.16 -1.32", "Rh 0.76 -2.16 -1.33", "Rh 2.29 0.00 -1.32", "Rh -0.76 2.16 1.33", "Rh -2.29 0.00 1.33", "Rh 2.29 0.00 1.33", "Rh -2.30 0.00 -1.33", "Rh -1.53 -2.16 0.00", "Rh 1.53 2.16 0.00", "Rh 0.00 0.00 2.65", "Rh 0.00 0.00 -2.65", "Rh 3.08 -2.18 0.00", "Rh -3.08 2.18 0.00", "Rh 1.54 2.18 -2.67", "Rh -1.54 -2.18 -2.67", "Rh -1.54 -2.18 2.67", "Rh 1.54 2.18 2.67"]}}, "notes_on_the_results": {"doubts": ["The defect's moment at the core is 4.4 μB in r²SCAN, but its structure was relaxed with 1.8."]}, "run_times": ["PBEsol relaxation of the host alone in the dipole's cell, with a search for lower electronic states, in our DFT code (630 atoms): 153 s on one H200.", "a search of a defect's sites and shapes, with the learned potential PET-OMat, 2 runs (243 to 630 atoms): 56 to 119 s each on 16 vCPUs (AMD EPYC, Intel Xeon).", "PBEsol relaxation of the defect in the dipole's cell, with a search for lower electronic states, in our DFT code, 6 runs (630 atoms): 114 to 127 s each on one H200.", "PBEsol single point of the host alone in the dipole's cell, on a finer mesh, in our DFT code (630 atoms): 79 s on one H200.", "PBEsol single point of the defect in the dipole's cell, on a finer mesh, in our DFT code, 2 runs (630 atoms): 181 to 192 s each on one H200.", "r²SCAN single point of the defect in the dipole's cell, with a search for lower electronic states, in our DFT code (630 atoms): 184 s on one H200.", "r²SCAN single point of the host alone in the dipole's cell, with a search for lower electronic states, in our DFT code (630 atoms): 235 s on one H200.", "RPBE single point of the defect in the dipole's cell, with a search for lower electronic states, in our DFT code (630 atoms): 104 s on one H100.", "RPBE single point of the host alone in the dipole's cell, with a search for lower electronic states, in our DFT code (630 atoms): 135 s on one H200.", "PBEsol relaxation of the host alone in the perfect supercell, with a search for lower electronic states, in our DFT code (243 atoms): 627 s on 16 vCPUs (AMD EPYC).", "PBEsol relaxation of the defect in the perfect supercell, with a search for lower electronic states, in our DFT code (243 atoms): 463 s on 16 vCPUs (AMD EPYC).", "PBEsol single point of the host alone in the perfect supercell, on a finer mesh, in our DFT code (243 atoms): 26 s on one H100.", "PBEsol single point of the defect in the perfect supercell, on a finer mesh, in our DFT code (243 atoms): 49 s on one H200.", "r²SCAN single point of the defect in the perfect supercell, with a search for lower electronic states, in our DFT code (243 atoms): 565 s on 16 vCPUs (AMD EPYC).", "r²SCAN single point of the host alone in the perfect supercell, with a search for lower electronic states, in our DFT code (243 atoms): 1,103 s on 16 vCPUs (AMD EPYC).", "RPBE single point of the defect in the perfect supercell, with a search for lower electronic states, in our DFT code (243 atoms): 379 s on 16 vCPUs (AMD EPYC).", "RPBE single point of the host alone in the perfect supercell, with a search for lower electronic states, in our DFT code (243 atoms): 514 s on 16 vCPUs (AMD EPYC)."]}